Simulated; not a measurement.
{"formula": "Ca2Mn2Ge2N", "space_group": "C2/m", "property": "altermagnetism and spin splitting", "method": {"name": "r²SCAN", "program": "dft", "known_error": "Its classing of a given order agreed with a second analysis for all 137 antiferromagnets in our tests, so it is as sure as the calculated order and structure."}, "notes": ["The remaining notes are on the crystal's structure and ground state.", "r²SCAN can give a metal moments that are too large, or that the real one lacks, and can choose the wrong order."], "structure": {"cell": {"a": 11.186, "b": 3.876, "c": 7.301, "beta": 128.36}, "sites": [["Ca", "4i", 0.434, 0, 0.7185], ["Mn", "4i", 0.1957, 0, 0.0789], ["Ge", "4i", 0.1413, 0, 0.673], ["N", "2a", 0, 0, 0]], "relaxed_in": "r²SCAN", "starting_structure": "a guess, made by putting other elements into another crystal's structure, and relaxing or resizing it with learned potentials"}, "values": {"is_altermagnet": false, "largest_spin_moment_within_a_sphere_μB": 2.97}, "ground_state": {"method": "r²SCAN", "program": "dft", "energy_above_hull_meV_per_atom": 0, "magnetic_order": "antiferromagnetic"}, "notes_on_the_results": {"notes": ["In the calculated order, spins are opposed in all of the Mn–Mn pairs at 2.88 Å and in all at 3.77 Å. The real crystal's pattern can be another.", "It isn't an altermagnet, since an inversion takes one spin's atoms to the other's, which makes the two spins' bands the same at every k-point. None of the orders that were searched is one."]}}